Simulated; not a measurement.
{"material": "Cmcm Hf₃AlN(001) on R-3m CuAlO₂(11-20)", "family": "metals on semiconductors and insulators", "design": {"substrate": "CuAlO2", "film": "Hf3AlN", "fit": 1}, "method": "One abrupt interface between two stoichiometric slabs in vacuum, at 0 K, with the film strained to the substrate. Indices are on the axes of each space group's standard setting. Each crystal was relaxed beforehand in r²SCAN+rVV10 in VASP. The learned potential PET-MAD ranked its faces and endings, and with D3 chose the arrangement, and but for magnetic metals and some other magnets set the film's thinning and inner displacements and each slab's far face, which DFT holds as they are. r²SCAN+rVV10 in our DFT code (PAW, 480 eV, dipole correction) relaxed up to 6 Å on each side of the interface, and the same atoms of each slab alone, for up to three pairs of endings. The values are those of the pair with the highest work of separation less the cost of its two cuts, which is the potential's less what the bare slabs gain in DFT. Band edges are those of the unstrained bulk crystals in HSE06, plus any spin–orbit shift from r²SCAN in VASP, lined up by the atoms' potentials in each slab's middle, and followed to the interface along any field there.", "check_against_measurements": {"summary": "The barriers were compared with published measurements on 249 pairs, whatever face was measured and with a pair's two barriers related by its measured gap, and were 0.45 eV off for electrons and 0.53 for holes (root mean square), with the largest misses on wide gaps. Their differences between two substrates under one metal beat predicting none, though for electrons only narrowly without the gaps of over 5 eV, but those between two metals on one substrate didn't: they were 0.44 eV off against 0.38, though 70% of those measured at 0.2 eV or more had the right sign. The works were compared with those of 62 pairs, mostly from liquid drops on ceramics or glass and then raised by 28% (the median by which the solid metals' calculated surface energies exceed their liquids' measured surface tensions), and were 0.76 J/m² too high on average, most of all on nitrides, SiC and diamond, and their differences were worse than predicting none (1.04 against 0.54 J/m²). The dipole is unchecked. Where two metals' barriers were calculated to differ by 0.65 eV or more, the measured difference was typically a third of that, so a ranking of metals is the calculation's, and may not hold in real contacts. The 25 electron barriers that were calculated at 0.6 eV or less, with 1.5 eV or more for holes, were 0.5 eV too low on average. About a fifth of the library was added after this comparison: most of its magnets, ordered alloys and semimetals, every crystal of over 24 atoms, and those with Pr, Nd or a noble gas. Eleven electron barriers with those metals, seven of them Cr's, were then 0.77 eV off, or 0.43 without Cr on BN, which was 2.2 eV too low. Three more were stopped unfinished.", "properties": {"electron barrier": {"bar": "missed, with an error in a change of substrate of 0.63 eV, against a bar of 0.40 and 1.31 for predicting no change", "least_change_taken_as_resolved": "0.65 eV"}, "hole barrier": {"bar": "missed, with an error in a change of substrate of 0.80 eV, against a bar of 0.40 and 1.71 for predicting no change", "least_change_taken_as_resolved": "0.8 eV"}}, "failed": {"a barrier's change between two metals on one substrate": "an error of 0.44 eV, against a bar of 0.40 and 0.38 for predicting no change", "work of separation": "an error in a change of 1.04 J/m², against a bar of 0.45 and 0.54 for predicting no change"}}, "known_limit": "Against measurements of liquid metals on crystals with a gap, this method's works of separation did worse than predicting no change. They are those of ideal, clean faces, and can be many times the measured ones, above all on diamond, SiC and nitrides. Our DFT code often warns that a k-mesh, which is shifted off Γ, lacks the crystal's symmetry. For 107 bulk crystals with that warning, the HSE06 gaps were within 0.1 eV of VASP's. Its effect on the slabs is untested.", "warnings": ["Nothing tests how far the two crystals would react in time, or whether this interface could be grown. Other faces, endings or oxygen contents can give very different values."], "caution": "Some of these results are doubtful; see the notes after them.", "substrate": {"formula": "CuAlO2", "space_group": "R-3m", "lattice_lengths_A": [2.834, 2.834, 16.945], "face": "(11-20)", "cells_in_the_ending": 1, "outer_planes_before_relaxing": "CuAlO₂, CuAlO₂ at 1.4 Å, CuAlO₂ at 2.8 Å", "on_the_relaxed_bare_face": "each element's outermost atom lies at a depth of 0.0 Å for O, 0.1 Å for Cu and 0.3 Å for Al", "hse06_gap_eV": 3.5, "r2scan_rvv10_gap_without_spin_orbit_coupling_eV": 2.24, "spin_orbit_coupling_included": true, "bare_ionisation_energy_eV": 5.56, "bare_electron_affinity_eV": 2.06}, "film": {"formula": "Hf3AlN", "space_group": "Cmcm", "lattice_lengths_A": [3.295, 11.325, 8.834], "face": "(001)", "cells_in_the_ending": 1, "outer_planes_before_relaxing": "HfAl, Hf at 1.8 Å, N at 2.2 Å, Hf at 2.6 Å", "on_the_relaxed_bare_face": "each element's outermost atom lies at a depth of 0.0 Å for Al, 0.2 Å for Hf and 2.4 Å for N", "note": "The lattice lengths are the unstrained crystal's, and the bare levels the strained film's.", "bare_work_function_eV": 3.99}, "fit": "3 cells of Hf₃AlN(001) on 2 of CuAlO₂(11-20), with [1-10] along [1-10-1], in 55.5 Å² and 149 atoms; the film is strained by −0.2% and −0.7% in the plane and +0.6% along its normal", "values": {"electron_barrier_eV": 0.73, "hole_barrier_eV": 2.77, "work_of_separation_J_per_m2": 1.9, "shortest_distance_across_A": 2.13, "interface_dipole_eV": 1.2}, "standard_errors": {"work_of_separation_J_per_m2": 0.01, "electron_barrier_eV": 0.13, "hole_barrier_eV": 0.13, "interface_dipole_eV": 0.28}, "definitions": {"electron_barrier_eV": "The substrate's conduction edge less the Fermi level.", "hole_barrier_eV": "The Fermi level less the substrate's valence edge.", "work_of_separation_J_per_m2": "The energy to part the interface into two relaxed slabs, with the film still strained.", "shortest_distance_across_A": "The shortest distance between an atom of the substrate and one of the film.", "interface_dipole_eV": "How far joining raises the film's levels against the substrate's, from where a common vacuum level puts them.", "standard_errors": "Rough allowances for tied endings, a field in a slab, charge in r²SCAN's bands or a semimetal's gap on the k-mesh. They aren't statistical, and leave out the method's own error."}, "search": ["the learned potential PET-MAD, with D3's dispersion, relaxed 32 placings of 2 pairs of endings, and has a work of separation of 1.94 J/m² for this one", "CuAlO₂ ends, before relaxing and in one cell of its face, in CuAlO₂, CuAlO₂ at 1.4 Å, CuAlO₂ at 2.8 Å", "Hf₃AlN ends, before relaxing and in one cell of its face, in HfAl, Hf at 1.8 Å, N at 2.2 Å, Hf at 2.6 Å"], "other_endings": ["in the same DFT with Hf₃AlN ending in Hf, N at 0.4 Å, Hf at 0.7 Å, HfAl at 2.6 Å, which ranks 0.03 J/m² behind: electron barrier 1.00 eV, hole barrier 2.50 eV, dipole +0.64 eV and work of separation 1.89 J/m², with a bare work function of 3.70 eV for Hf₃AlN and Hf–O nearest across (its joined cell's furthest atom, of Cu, moved 0.37 Å)", "another pair of endings ties with the first, in this ranking or in the potential's alone, so its values could have come first"], "bonding": "shortest distance across 2.13 Å (Al–O, the film's atom first); contacts within 1.17 times their covalent radii and 0.7 Å of both atoms' shortest: Al–O 1.8 per nm² at 2.13 Å, Hf–O 7.2 per nm² at 2.16–2.36 Å, Al–Cu 5.4 per nm² at 2.42–2.75 Å, Al–Al 3.6 per nm² at 2.64–2.74 Å, Hf–Al 3.6 per nm² at 2.75–2.85 Å, Hf–Cu 3.6 per nm² at 2.79–2.80 Å", "structure": {"cell_A": [[1.636, 5.648, 0.0], [-9.818, 0.0, 0.0], [0.0, 0.0, 44.8]], "symbols": "Cu Al O O Cu Al O O Cu Al O O Cu Al O O Cu Al O O Cu Al O O Cu Al O O Cu Al O O Cu Al O O Cu Al O O Cu Al O O Cu Al O O Cu Al O O Cu Al O O Cu Al O O Cu Al O O Cu Al O O Cu Al O O Cu Al O O Cu Al O O Cu Al O O Cu Al O O Cu Al O O Cu Al O O Cu Al O O Cu Al O O Hf N Hf Hf Al Hf N Hf Hf Al Hf N Hf Hf Al Hf N Hf Hf Al Hf N Hf Hf Al Hf N Hf Hf Al Hf N Hf Hf Al Hf N Hf Hf Al Hf N Hf Hf Al", "substrate_atoms": 104, "positions_from_the_learned_potential_A": [[-8.18, 5.64, 7.15], [-1.64, 2.82, 7.34], [-3.09, 3.78, 7.08], [-0.18, 1.85, 7.09], [-0.82, 5.65, 8.61], [0.82, 2.82, 8.42], [-0.77, 3.81, 8.57], [-2.51, 1.83, 8.57], [-8.18, 5.65, 9.96], [-1.64, 2.82, 10.02], [-3.26, 3.78, 9.95], [-0.01, 1.86, 9.95], [-0.82, 5.65, 11.4], [0.82, 2.82, 11.36], [-0.82, 3.79, 11.4], [-2.46, 1.86, 11.4], [1.64, 5.65, 12.81], [-1.64, 2.82, 12.81], [-3.27, 3.79, 12.81], [-0.0, 1.86, 12.81], [-0.82, 5.65, 14.22], [0.82, 2.82, 14.22], [-0.82, 3.79, 14.22], [-2.45, 1.86, 14.22], [1.64, 5.65, 15.64], [-1.64, 2.82, 15.64], [-3.27, 3.79, 15.64], [-0.0, 1.86, 15.64], [-0.82, 5.65, 17.06], [0.82, 2.82, 17.06], [-0.82, 3.79, 17.06], [-2.45, 1.86, 17.06], [1.64, 5.65, 18.48], [-1.64, 2.82, 18.48], [-3.27, 3.79, 18.48], [-0.0, 1.86, 18.48], [-2.45, 0.0, 19.9], [0.81, 2.82, 19.89], [-0.82, 3.79, 19.91], [-2.45, 1.87, 19.92], [1.63, 5.64, 21.3], [-1.62, 2.83, 21.31], [-3.26, 3.79, 21.37], [0.0, 1.86, 21.34], [-0.84, 5.61, 22.78], [-8.97, 2.81, 22.78], [-0.8, 3.73, 22.8], [-2.52, 1.85, 22.75], [-4.57, 0.53, 25.35], [-1.62, 2.61, 24.11], [-2.7, 4.0, 24.73], [0.04, 1.77, 24.12], [-3.27, 5.64, 7.15], [-6.55, 2.82, 7.34], [-8.0, 3.78, 7.08], [-5.09, 1.85, 7.09], [-5.73, 5.65, 8.61], [-4.09, 2.82, 8.42], [-5.68, 3.81, 8.57], [-7.42, 1.83, 8.57], [-3.27, 5.65, 9.96], [-6.55, 2.82, 10.02], [-8.17, 3.78, 9.95], [-4.92, 1.86, 9.95], [-5.73, 5.65, 11.4], [-4.09, 2.82, 11.36], [-5.72, 3.79, 11.4], [-7.37, 1.86, 11.4], [-3.27, 5.65, 12.81], [-6.55, 2.82, 12.81], [-8.18, 3.79, 12.81], [-4.91, 1.86, 12.81], [-5.73, 5.65, 14.22], [-4.09, 2.82, 14.22], [-5.73, 3.79, 14.22], [-7.36, 1.86, 14.22], [-3.27, 5.65, 15.64], [-6.55, 2.82, 15.64], [-8.18, 3.79, 15.64], [-4.91, 1.86, 15.64], [-5.73, 5.65, 17.06], [-4.09, 2.82, 17.06], [-5.73, 3.79, 17.06], [-7.36, 1.86, 17.06], [-3.27, 5.65, 18.48], [-6.55, 2.82, 18.48], [-8.18, 3.79, 18.48], [-4.91, 1.86, 18.48], [-7.36, 0.0, 19.87], [-4.09, 2.82, 19.87], [-5.72, 3.79, 19.89], [-7.37, 1.86, 19.9], [-3.27, 5.64, 21.29], [-6.56, 2.84, 21.27], [-8.19, 3.78, 21.33], [-4.92, 1.85, 21.31], [-7.35, 0.02, 22.68], [-4.13, 2.79, 22.66], [-5.71, 3.83, 22.67], [-7.31, 1.87, 22.75], [-8.19, 5.6, 23.93], [-6.47, 2.84, 24.08], [-8.1, 3.8, 24.16], [-4.73, 2.29, 24.28], [-2.94, 2.82, 37.72], [-7.85, 4.24, 37.56], [-1.31, 0.09, 37.12], [-1.3, 3.85, 35.22], [-2.94, 1.49, 35.24], [-1.31, 0.12, 33.35], [-7.85, 4.3, 33.01], [-2.94, 2.85, 32.64], [-1.32, 4.75, 30.79], [-1.29, 1.47, 30.79], [-2.94, 2.88, 28.87], [-7.84, 4.24, 28.55], [-1.24, 0.08, 28.37], [-1.39, 4.1, 26.43], [-2.54, 1.41, 26.42], [-6.21, 2.82, 37.72], [-1.31, 4.24, 37.56], [-4.58, 0.09, 37.12], [-4.58, 3.85, 35.22], [-6.21, 1.49, 35.24], [-4.58, 0.12, 33.35], [-1.3, 4.3, 33.01], [-6.21, 2.85, 32.64], [-4.58, 4.75, 30.77], [-4.57, 1.45, 30.76], [-6.2, 2.82, 28.86], [-1.31, 4.33, 28.6], [-4.63, 0.19, 28.15], [-4.45, 3.69, 26.21], [-6.6, 1.46, 26.35], [0.33, 2.82, 37.72], [-4.58, 4.24, 37.56], [-7.85, 0.09, 37.12], [-7.85, 3.85, 35.22], [0.34, 1.49, 35.24], [-7.85, 0.12, 33.35], [-4.58, 4.3, 33.01], [0.33, 2.85, 32.64], [-7.84, 4.7, 30.79], [-7.87, 1.45, 30.77], [0.33, 2.81, 28.8], [-4.59, 4.3, 28.49], [-7.89, 0.06, 28.26], [-7.89, 3.97, 26.29], [0.26, 1.51, 26.13]], "relaxed_positions_A": [[-8.18, 5.64, 7.15], [-1.64, 2.82, 7.34], [-3.09, 3.78, 7.08], [-0.18, 1.85, 7.09], [-0.82, 5.65, 8.61], [0.82, 2.82, 8.42], [-0.77, 3.81, 8.57], [-2.51, 1.83, 8.57], [-8.18, 5.65, 9.96], [-1.64, 2.82, 10.02], [-3.26, 3.78, 9.95], [-0.01, 1.86, 9.95], [-0.82, 5.65, 11.4], [0.82, 2.82, 11.36], [-0.82, 3.79, 11.4], [-2.46, 1.86, 11.4], [1.64, 5.65, 12.81], [-1.64, 2.82, 12.81], [-3.27, 3.79, 12.81], [0.0, 1.86, 12.81], [-0.82, 5.65, 14.22], [0.82, 2.82, 14.22], [-0.82, 3.79, 14.22], [-2.45, 1.86, 14.22], [1.64, 5.65, 15.64], [-1.64, 2.82, 15.64], [-3.27, 3.79, 15.64], [0.0, 1.86, 15.64], [-0.82, 5.65, 17.06], [0.82, 2.82, 17.06], [-0.82, 3.79, 17.06], [-2.45, 1.86, 17.06], [1.64, 5.65, 18.48], [-1.64, 2.82, 18.48], [-3.27, 3.79, 18.48], [0.0, 1.86, 18.48], [-2.45, 0.0, 19.91], [0.81, 2.82, 19.9], [-0.82, 3.79, 19.9], [-2.45, 1.87, 19.91], [1.62, 5.64, 21.3], [-1.61, 2.83, 21.33], [-3.26, 3.79, 21.35], [0.0, 1.85, 21.31], [-0.86, 5.6, 22.8], [-8.98, 2.8, 22.79], [-0.8, 3.73, 22.8], [-2.52, 1.85, 22.73], [-4.53, 0.49, 25.35], [-1.62, 2.57, 24.14], [-2.7, 3.95, 24.73], [0.04, 1.74, 24.09], [-3.27, 5.64, 7.15], [-6.55, 2.82, 7.34], [-8.0, 3.78, 7.08], [-5.09, 1.85, 7.09], [-5.73, 5.65, 8.61], [-4.09, 2.82, 8.42], [-5.68, 3.81, 8.57], [-7.42, 1.83, 8.57], [-3.27, 5.65, 9.96], [-6.55, 2.82, 10.02], [-8.17, 3.78, 9.95], [-4.92, 1.86, 9.95], [-5.73, 5.65, 11.4], [-4.09, 2.82, 11.36], [-5.72, 3.79, 11.4], [-7.37, 1.86, 11.4], [-3.27, 5.65, 12.81], [-6.55, 2.82, 12.81], [-8.18, 3.79, 12.81], [-4.91, 1.86, 12.81], [-5.73, 5.65, 14.22], [-4.09, 2.82, 14.22], [-5.73, 3.79, 14.22], [-7.36, 1.86, 14.22], [-3.27, 5.65, 15.64], [-6.55, 2.82, 15.64], [-8.18, 3.79, 15.64], [-4.91, 1.86, 15.64], [-5.73, 5.65, 17.06], [-4.09, 2.82, 17.06], [-5.73, 3.79, 17.06], [-7.36, 1.86, 17.06], [-3.27, 5.65, 18.48], [-6.55, 2.82, 18.48], [-8.18, 3.79, 18.48], [-4.91, 1.86, 18.48], [-7.36, 0.0, 19.88], [-4.09, 2.82, 19.89], [-5.72, 3.79, 19.88], [-7.36, 1.86, 19.88], [-3.27, 5.65, 21.28], [-6.56, 2.85, 21.28], [-8.19, 3.78, 21.32], [-4.92, 1.85, 21.3], [-7.36, 0.02, 22.66], [-4.12, 2.8, 22.67], [-5.72, 3.83, 22.65], [-7.32, 1.86, 22.71], [-8.14, 5.58, 23.96], [-6.5, 2.81, 24.08], [-8.1, 3.78, 24.15], [-4.76, 2.31, 24.26], [-2.96, 2.79, 37.73], [-7.87, 4.21, 37.57], [-1.33, 0.06, 37.13], [-1.32, 3.83, 35.23], [-2.96, 1.46, 35.25], [-1.32, 0.09, 33.36], [-7.87, 4.27, 33.02], [-2.96, 2.82, 32.66], [-1.34, 4.76, 30.81], [-1.32, 1.43, 30.82], [-2.96, 2.85, 28.88], [-7.86, 4.21, 28.58], [-1.25, 0.06, 28.38], [-1.4, 4.06, 26.45], [-2.54, 1.35, 26.42], [-6.23, 2.79, 37.73], [-1.32, 4.21, 37.57], [-4.6, 0.06, 37.13], [-4.6, 3.83, 35.23], [-6.23, 1.46, 35.25], [-4.6, 0.09, 33.36], [-1.32, 4.27, 33.02], [-6.23, 2.82, 32.66], [-4.6, 4.74, 30.78], [-4.61, 1.43, 30.77], [-6.21, 2.79, 28.85], [-1.31, 4.3, 28.63], [-4.64, 0.16, 28.13], [-4.43, 3.63, 26.18], [-6.61, 1.35, 26.28], [0.32, 2.79, 37.73], [-4.6, 4.21, 37.57], [-7.87, 0.06, 37.13], [-7.87, 3.83, 35.23], [0.32, 1.46, 35.25], [-7.87, 0.09, 33.36], [-4.6, 4.27, 33.02], [0.31, 2.82, 32.66], [-7.85, 4.72, 30.81], [-7.86, 1.42, 30.78], [0.3, 2.8, 28.92], [-4.6, 4.27, 28.5], [-7.9, 0.05, 28.24], [-7.88, 3.87, 26.33], [0.23, 1.5, 26.21]], "largest_force_eV_per_A": 0.018}, "notes_on_the_results": {"warnings": ["The joined cell has rearranged, moving an atom of Cu in CuAlO₂ by 1.3 Å, and another search could end elsewhere."]}, "run_times": ["structure search with the learned potential PET-MAD and D3 (149 atoms): 284 s on 16 vCPUs (AMD EPYC).", "r²SCAN+rVV10 potentials and edges of a bulk crystal in our DFT code (4 atoms): 5 s on 16 vCPUs (AMD EPYC).", "HSE06 band edges of a bulk crystal in our DFT code (4 atoms): 6 s on 16 vCPUs (AMD EPYC).", "r²SCAN+rVV10 relaxation of a slab in our DFT code, 5 runs (45 to 149 atoms): 124 to 1,651 s each on 16 vCPUs (Intel Xeon).", "r²SCAN+rVV10 single point of a slab in our DFT code, 5 runs (45 to 149 atoms): 107 to 716 s each on 16 vCPUs (Intel Xeon)."]}